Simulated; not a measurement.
{"formula": "RaSrSi", "space_group": "Pnma", "property": "Bader charges", "method": {"name": "r²SCAN, with Bader's analysis of the density", "program": "our DFT code", "known_error": "In our tests on over 100 crystals, our DFT code's and VASP's mean charges of an element differed by 0.01 e in the median, and by about 0.3 e at most, in perchlorates, where our DFT code's match a calculation with all the electrons."}, "notes": ["A Bader charge is not an oxidation state: in a salt it's usually smaller, and in an alloy it also counts how the atoms share the space.", "Our own script averages the atoms' charges, and gives any maximum of the density on a bond between two like atoms of a non-metal or metalloid to those atoms.", "The values leave out spin–orbit coupling.", "The remaining notes are on the crystal's structure and ground state.", "Nearly all the compounds of Ra from which the hull is built are copies of like elements' compounds, so a missing competing phase is likelier than usual."], "caution": "The crystal's structure or ground state is in some doubt; see the notes after the results.", "structure": {"cell": {"a": 8.862, "b": 5.316, "c": 9.661}, "sites": [["Ra", "4c", 0.0303, 0.25, 0.1744], ["Sr", "4c", 0.1424, 0.25, 0.5773], ["Si", "4c", 0.2757, 0.25, 0.8936]], "relaxed_in": "r²SCAN", "starting_structure": "a guess, made by putting other elements into another crystal's structure, with its cell estimated from like compounds, by learned potentials and a fit to DFT's volumes"}, "values": {"mean_charges_e": {"Ra": 1.11, "Sr": 1.26, "Si": -2.37}, "mean_basin_volumes_Å3": {"Ra": 38.1, "Sr": 23.1, "Si": 52.6}}, "ground_state": {"method": "r²SCAN", "program": "our DFT code", "energy_above_hull_meV_per_atom": 0, "magnetic_order": "none"}, "notes_on_the_results": {"notes": ["The remaining notes are on the crystal's structure and ground state.", "In r²SCAN, a gap as narrow as this crystal's is often half the real one, or less."]}, "run_times": {"this_property": ["Our DFT code, r²SCAN single point with Bader charges (12 atoms, 90 k-points): 79 s on 4 vCPUs (Intel Xeon)."]}}